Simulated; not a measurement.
{"step": "SiHN(CH3)2* → SiN(CH3)2* + H*", "face": "TaSi₂(10-12)", "method": "r²SCAN+rVV10 single points in two plane-wave PAW programs, our DFT code and VASP 6.6.1 (at 600 eV, mostly on its GW or hard potentials, with real-space projectors and from a rough start in RPBE), on a saddle and the minima on its two sides, as rev-vdW-DF2 made them from a learned potential's path. They share the slab of 87 atoms, the k-mesh and the smearing. Both values are without spin, so that they can be compared. rev-vdW-DF2 found no moment at the saddle, though r²SCAN may have a lower, magnetic state. The minima needn't be the lowest states of the reactants and products, and a star marks what is adsorbed. This tests the programs, and says nothing of the functional's own error.", "bonded": {"before": "Si to 3 Si and 2 Ta; H to 1 Ta", "top": "Si to 3 Si and 2 Ta; H to 1 Ta", "after": "Si to 2 Si and 2 Ta; H to 1 Si and 1 Ta"}, "top_above_the_minimum_before_it_eV": {"our DFT code": 0.016, "VASP": 0.015, "difference": "0.001 eV, of values near zero"}, "top_above_the_minimum_after_it_eV": {"our DFT code": 0.091, "VASP": 0.097, "difference": "0.006 eV, of values near zero"}, "run_times": ["r²SCAN+rVV10 single point on a slab in our DFT code, with a search for lower electronic states, 3 runs (98 atoms): 162 to 1,468 s each on 16 vCPUs (AMD EPYC, Intel Xeon)."]}